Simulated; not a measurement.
{"series": "Adsorption of WF6 on monoclinic ZrO₂(001)", "what_changes": "how the surface is ended", "about": "These values are gathered from the members' own records, and the series may have further members that aren't given here. A pair of members is compared in the methods that have both. The methods disagree on it if two put it in opposite orders, each by more than any stated margin, and it's otherwise too close to tell if one is within that margin. Signs are counted likewise. A percentage is null where the mean size is within the margin. Agreement between methods doesn't show that they're right.", "quantities": [{"quantity": "adsorption energy, in eV", "methods_and_checks": ["Plane-wave PAW DFT, with one adsorbate in a periodic slab's cell. A learned potential proposed the poses, r²SCAN+rVV10 relaxed the best, and the other functionals took its lowest structure, which they relaxed again on metals and left as it was elsewhere, so another form may be lower in them. Each value is for the lowest structure found in which the adsorbate stays whole, counted from the clean slab and the free adsorbate, and is negative for binding. A member that reacted in every start, or in effect in its lowest structure, is missing. Reactions weren't searched for and no barrier was calculated, so a member with no remark on a lower product may be only metastable too. Members can also differ in their cell, as each one's coverage shows, and unlike surfaces in their slab's thickness and in how fully they're ended."], "members": [{"member": "bare monoclinic ZrO₂(001)", "note": "0.9 per nm²; W bonded to the surface's O at 1.76 Å, with 2 Zr–O bonds of the slab opened, reaching below the outermost atoms; counted from a metastable form of the clean slab; the search also met a lower product of a reaction, at -5.39 eV in r²SCAN+rVV10; its class is unchecked against measurements", "r²SCAN+rVV10": -3.56, "rev-vdW-DF2": -2.79, "RPBE-D3": -2.02, "HSE06-D3": -3.45, "ωB97M-V": -3.68}, {"member": "fluorinated monoclinic ZrO₂(001), with 7.5 bridging F per nm²", "note": "0.9 per nm²; W bonded to the surface's O at 1.88 Å; its class is unchecked against measurements", "r²SCAN+rVV10": -1.43, "rev-vdW-DF2": -0.86, "RPBE-D3": -0.21, "HSE06-D3": -1.23, "ωB97M-V": -1.5}, {"member": "hydroxylated monoclinic ZrO₂(001), with 7.5 bridging OH per nm²", "note": "0.9 per nm²; W bonded to the surface's O at 1.91 Å, hydrogen-bonded; the search also met a lower product of a reaction, at -1.95 eV in r²SCAN+rVV10; its class is unchecked against measurements", "r²SCAN+rVV10": -1.58, "rev-vdW-DF2": -1.09, "RPBE-D3": -0.65, "HSE06-D3": -1.55, "ωB97M-V": -1.62}], "agreement": {"margin": 0.05, "all methods": {"on_each_member's_sign": {"agree": 3, "disagree": 0}, "on_each_pair's_order": {"agree": 3, "disagree": 0}}, "rev-vdW-DF2 against r²SCAN+rVV10": {"on_each_member's_sign": {"agree": 3, "disagree": 0}, "on_each_pair's_order": {"agree": 3, "disagree": 0}, "mean_difference": 0.61, "mean_absolute_difference_as_percent_of_the_mean_size": 27.9, "mean_absolute_difference_in_changes_between_members_as_percent_of_their_mean_size": 13.1}, "RPBE-D3 against r²SCAN+rVV10": {"on_each_member's_sign": {"agree": 3, "disagree": 0}, "on_each_pair's_order": {"agree": 3, "disagree": 0}, "mean_difference": 1.23, "mean_absolute_difference_as_percent_of_the_mean_size": 56.2, "mean_absolute_difference_in_changes_between_members_as_percent_of_their_mean_size": 28.6}, "HSE06-D3 against r²SCAN+rVV10": {"on_each_member's_sign": {"agree": 3, "disagree": 0}, "on_each_pair's_order": {"agree": 3, "disagree": 0}, "mean_difference": 0.113, "mean_absolute_difference_as_percent_of_the_mean_size": 5.2, "mean_absolute_difference_in_changes_between_members_as_percent_of_their_mean_size": 8.0}, "ωB97M-V against r²SCAN+rVV10": {"on_each_member's_sign": {"agree": 3, "disagree": 0}, "on_each_pair's_order": {"agree": 3, "disagree": 0}, "mean_difference": -0.0767, "mean_absolute_difference_as_percent_of_the_mean_size": 3.5, "mean_absolute_difference_in_changes_between_members_as_percent_of_their_mean_size": 3.8}}}]}